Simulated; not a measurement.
{"series": "Paramagnetic pairs with an interstitial H in quartz-type GeO₂, at the charge 0", "what_changes": "its partner (a small v is a vacancy)", "about": "These values are gathered from the members' own records, and the series may have further members that aren't given here. A pair of members is compared in the methods that have both. The methods disagree on it if two put it in opposite orders, each by more than any stated margin, and it's otherwise too close to tell if one is within that margin. Signs are counted likewise. A percentage is null where the mean size is within the margin. Agreement between methods doesn't show that they're right.", "quantities": [{"quantity": "the principal hyperfine coupling of ⁷³Ge, for the shell and along the axis where it's largest in HSE06, in MHz", "methods_and_checks": ["These are calculated by DFT in VASP, in HSE06, a dielectric-dependent PBE0, r²SCAN and PBEsol, all at HSE06's static structure, with no spin–orbit coupling. Even in the hybrids, a small isotropic part can be off by tens of per cent or more for that reason, as each record's tests on radicals show. Each cell has one k-point. For the same spin density a coupling goes as 1/S. Against measured couplings, HSE06's median error in size was 7% for nuclei other than transition-metal guests' own, which passed our check, and 39% for those, which missed it: d³ and d⁵ ions were too small, and the d⁷ and d⁸ ions of Co, Ni and Cu too large."], "members": [{"member": "Hf_Ge, S = 1/2", "note": "never the lowest charge", "HSE06": -591.0, "DD-PBE0": -604.0, "r²SCAN": -575.0, "PBEsol": -523.0}, {"member": "v_Ge, S = 1/2", "HSE06": 25.4, "DD-PBE0": 26.0, "r²SCAN": 25.8, "PBEsol": 24.5}, {"member": "v_O, S = 1/2", "note": "never the lowest charge", "HSE06": -704.0, "DD-PBE0": -729.0, "r²SCAN": -682.0, "PBEsol": -626.0}], "agreement": {"margin": 1.0, "all methods": {"on_each_member's_sign": {"agree": 3, "disagree": 0}, "on_each_pair's_order": {"agree": 3, "disagree": 0}}, "DD-PBE0 against HSE06": {"on_each_member's_sign": {"agree": 3, "disagree": 0}, "on_each_pair's_order": {"agree": 3, "disagree": 0}, "mean_difference": -12.5, "mean_absolute_difference_as_percent_of_the_mean_size": 2.9, "mean_absolute_difference_in_changes_between_members_as_percent_of_their_mean_size": 3.5}, "r²SCAN against HSE06": {"on_each_member's_sign": {"agree": 3, "disagree": 0}, "on_each_pair's_order": {"agree": 3, "disagree": 0}, "mean_difference": 12.8, "mean_absolute_difference_as_percent_of_the_mean_size": 2.9, "mean_absolute_difference_in_changes_between_members_as_percent_of_their_mean_size": 3.0}, "PBEsol against HSE06": {"on_each_member's_sign": {"agree": 3, "disagree": 0}, "on_each_pair's_order": {"agree": 3, "disagree": 0}, "mean_difference": 48.4, "mean_absolute_difference_as_percent_of_the_mean_size": 11.1, "mean_absolute_difference_in_changes_between_members_as_percent_of_their_mean_size": 10.8}}}, {"quantity": "the principal hyperfine coupling of ¹⁷O, for the shell and along the axis where it's largest in HSE06, in MHz", "methods_and_checks": ["These are calculated by DFT in VASP, in HSE06, a dielectric-dependent PBE0, r²SCAN and PBEsol, all at HSE06's static structure, with no spin–orbit coupling. Even in the hybrids, a small isotropic part can be off by tens of per cent or more for that reason, as each record's tests on radicals show. Each cell has one k-point. For the same spin density a coupling goes as 1/S. Against measured couplings, HSE06's median error in size was 7% for nuclei other than transition-metal guests' own, which passed our check, and 39% for those, which missed it: d³ and d⁵ ions were too small, and the d⁷ and d⁸ ions of Co, Ni and Cu too large."], "members": [{"member": "Hf_Ge, S = 1/2", "note": "never the lowest charge", "HSE06": -199.0, "DD-PBE0": -206.0, "r²SCAN": -202.0, "PBEsol": -171.0}, {"member": "v_Ge, S = 1/2", "HSE06": -315.0, "DD-PBE0": -323.0, "r²SCAN": -369.0, "PBEsol": -245.0}, {"member": "v_O, S = 1/2", "note": "never the lowest charge", "HSE06": -136.0, "DD-PBE0": -139.0, "r²SCAN": -139.0, "PBEsol": -127.0}], "agreement": {"margin": 1.0, "all methods": {"on_each_member's_sign": {"agree": 3, "disagree": 0}, "on_each_pair's_order": {"agree": 3, "disagree": 0}}, "DD-PBE0 against HSE06": {"on_each_member's_sign": {"agree": 3, "disagree": 0}, "on_each_pair's_order": {"agree": 3, "disagree": 0}, "mean_difference": -6.0, "mean_absolute_difference_as_percent_of_the_mean_size": 2.8, "mean_absolute_difference_in_changes_between_members_as_percent_of_their_mean_size": 2.8}, "r²SCAN against HSE06": {"on_each_member's_sign": {"agree": 3, "disagree": 0}, "on_each_pair's_order": {"agree": 3, "disagree": 0}, "mean_difference": -20.0, "mean_absolute_difference_as_percent_of_the_mean_size": 9.2, "mean_absolute_difference_in_changes_between_members_as_percent_of_their_mean_size": 28.5}, "PBEsol against HSE06": {"on_each_member's_sign": {"agree": 3, "disagree": 0}, "on_each_pair's_order": {"agree": 3, "disagree": 0}, "mean_difference": 35.7, "mean_absolute_difference_as_percent_of_the_mean_size": 16.5, "mean_absolute_difference_in_changes_between_members_as_percent_of_their_mean_size": 34.1}}}]}